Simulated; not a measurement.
{"series": "Local modes of C_O–v_O(+3) across hosts", "what_changes": "the host", "about": "These values are gathered from the members' own records, and the series may have further members that aren't given here. A pair of members is compared in the methods that have both. The methods disagree on it if two put it in opposite orders, each by more than any stated margin, and it's otherwise too close to tell if one is within that margin. Signs are counted likewise. A percentage is null where the mean size is within the margin. Agreement between methods doesn't show that they're right.", "quantities": [{"quantity": "the harmonic wavenumber of the highest local vibrational mode of the defect's light atoms and their neighbours, in cm⁻¹", "methods_and_checks": ["Plane-wave PAW DFT in VASP, by finite displacements, in cells of 64 to 224 sites. Each method relaxes the defect itself, on one fixed lattice. A mode counts as local only outside the host's phonon bands, so a defect with none may still vibrate faster than one whose mode lies in a gap between them. Another method's value is for the mode that is highest in r²SCAN, though it may not be that method's own highest. It's r²SCAN's value times their ratio, which may be from a smaller cell or fewer k-points. A small v is a vacancy. For modes of heavier atoms, r²SCAN passed a check against 45 measured lines in semiconductors, with none in an oxide. It found no mode for one. Its harmonic values of the rest were 2.0% off on average and 9% at worst, and its changes between defects in one host were 8% off, with the right sign in 269 of the 270 that were over 3%. HSE06 was about 2% off, and PBEsol and RPBE 3 to 4% too low."], "members": [{"member": "Hf₀.₅Zr₀.₅O₂ in hafnia's polar orthorhombic form, with Hf and Zr in alternate (001) planes", "note": "In r²SCAN it lies 30% above the host's phonon bands. The light atom with the largest share is C (63%), which is nearest to O at 1.41 Å and Hf at 2.20 Å.", "r²SCAN": 1018.0, "HSE06": 1066.0, "PBEsol": 1043.0, "RPBE": 1007.0}, {"member": "polar orthorhombic HfO₂", "note": "In r²SCAN it lies 31% above the host's phonon bands. The light atom with the largest share is C (68%), which is nearest to O at 1.41 Å and Hf at 2.20 Å.", "r²SCAN": 1031.0, "HSE06": 1093.0, "PBEsol": 1068.0, "RPBE": 1029.0}], "agreement": {"margin": 10.0, "all methods": {"on_each_member's_sign": {"agree": 2, "disagree": 0}, "on_each_pair's_order": {"agree": 1, "disagree": 0}}, "HSE06 against r²SCAN": {"on_each_member's_sign": {"agree": 2, "disagree": 0}, "on_each_pair's_order": {"agree": 1, "disagree": 0}, "mean_difference": 55.0, "mean_absolute_difference_as_percent_of_the_mean_size": 5.4, "mean_absolute_difference_in_changes_between_members_as_percent_of_their_mean_size": 107.7}, "PBEsol against r²SCAN": {"on_each_member's_sign": {"agree": 2, "disagree": 0}, "on_each_pair's_order": {"agree": 1, "disagree": 0}, "mean_difference": 31.0, "mean_absolute_difference_as_percent_of_the_mean_size": 3.0, "mean_absolute_difference_in_changes_between_members_as_percent_of_their_mean_size": 92.3}, "RPBE against r²SCAN": {"on_each_member's_sign": {"agree": 2, "disagree": 0}, "on_each_pair's_order": {"agree": 1, "disagree": 0}, "mean_difference": -6.5, "mean_absolute_difference_as_percent_of_the_mean_size": 0.6, "mean_absolute_difference_in_changes_between_members_as_percent_of_their_mean_size": 69.2}}}]}